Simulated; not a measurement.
{"property": "ideal shear strength", "host": "Ni", "host_structure": "fcc", "load": "shear on (1 1 0) along [0 0 1]", "series": ["Ideal strengths of fcc Ni", "The ideal strength of fcc crystals in shear on (1 1 0) along [0 0 1]"], "definition": "The crystal's (1 1 0) planes, whose normal is z, are sheared evenly towards [0 0 1], which is x, with its atoms and the other five stresses relaxed. The ideal strength is the first peak of the true stress against the engineering strain, along a path that keeps the cell's periodicity and the symmetry that the load leaves. It is an upper bound for a crystal with no defects, and real ones usually fail far below it.", "method": "PBEsol, r²SCAN and RPBE each relaxed the crystal and followed its own path, in VASP 6.6.1 (a patched build), in a cell of 1 atom with 27,000 k-points and Methfessel–Paxton smearing of 0.16 eV. All values are from plane waves to 600 eV and the PAW dataset Ni_sv_GW. Stresses were corrected for the basis's Pulay stress. An optimiser of ours relaxed whatever the load's symmetry leaves free, until what was left should change the stress by about 1% or 0.02 GPa, though a point, even the peak, can be some 6% high where the crystal is about to give way. The highest point was then nudged, within that symmetry, and relaxed again more tightly. A fall of under 2% or 0.12 GPa isn't counted as a peak. The peak is the highest calculated point, so its strain can be off by half a step, and its stress can be about 2% low. The runs had collinear spin, from a ferromagnetic start. PBEsol's path was tested near its highest stress, and further back if it was unstable there. The test took the phonons by finite displacements (Phonopy), at the 32 wavevectors of a supercell of 32 atoms with 250 k-points, and long waves in every direction from the elastic constants under that stress. It misses instabilities at other wavevectors, and any that has healed by that strain. Wavevectors are in the conventional cell's reciprocal vectors. There is no spin–orbit coupling, zero-point motion or temperature.", "known_errors": "On the cases calculated so far, the main method missed its check against published measurements, most of them taken from abstracts or at second hand: a crystal's lowest limit in shear differed from the stress at an indenter's first pop-in by 38% (1.9 GPa) at the median of 22 crystals, and was the higher in 12, and the order was right in 83% of the pairs whose measurements differ by over 30%. In a sample of cases, a finer k-mesh with less smearing moved most peaks by under 1%, but several metals' by up to 7%. Where a curve pauses, the mesh can also decide whether that pause counts as the first peak, and so change the value severalfold. Single points in a second code, our DFT code, on the same structures gave most peak stresses within 2%, and all over 1 GPa within 6%. A metal's first slope is less certain than its peak. r²SCAN overstates ferromagnetic metals' moments, so PBEsol is the main method here.", "peak_stress_GPa": {"PBEsol": 31.0, "r2SCAN": 30.8, "RPBE": 24.8}, "agreement": "The methods span 6.2 GPa, or 21% of their mean size.", "strain_at_the_peak_percent": {"PBEsol": 30.0, "r2SCAN": 31.5, "RPBE": 29.4}, "how_the_path_ends": {"PBEsol, r2SCAN and RPBE": "The stress passes through a smooth peak."}, "earlier_instability": "In PBEsol the path becomes unstable at about 17.1% strain and 22.7 GPa, which is 73% of its highest stress, by a long elastic wave that runs along about (0, -1, 0) in x, y and z and moves the atoms along (-0.6, 0, -0.8). Beyond that the crystal would leave this path. It may fail there, or turn into a less symmetric form that carries more, which wasn't followed.", "peak_stress_over_modulus_under_this_load_PBEsol": 0.206, "unstrained_crystal": {"space_group": "Fm-3m (225)", "conventional_cell_to_which_the_indices_refer": {"PBEsol": {"a_ang": 3.465}, "r2SCAN": {"a_ang": 3.476}, "RPBE": {"a_ang": 3.554}}, "modulus_under_this_load_from_the_elastic_constants_PBEsol_GPa": 151, "the_same_from_a_parabola_through_the_path's_first_three_points_PBEsol_GPa": 151, "structure_PBEsol": {"cell_ang": [[1.732, -1.225, 1.225], [1.732, 1.225, 1.225], [0.0, 0.0, 2.45]], "atoms_ang": ["Ni 0.000 0.000 0.000"]}}, "path_PBEsol": {"columns": ["strain_percent", "stress_GPa", "energy_meV_per_atom", "volume_change_percent", "strain_along_z_percent", "the_Ni–Ni_bond_that_stretches_most_ang", "moment_muB_per_cell"], "rows": ["0.0 | 0.0 | 0.0 | 0.0 | 0.0 | 2.45 | 0.62", "1.4 | 2.11 | 1.0 | 0.0 | 0.0 | 2.462 | 0.62", "3.5 | 5.23 | 6.0 | 0.1 | 0.0 | 2.482 | 0.62", "7.0 | 10.3 | 23.7 | 0.5 | 0.0 | 2.517 | 0.62", "10.5 | 15.0 | 52.4 | 1.0 | 0.0 | 2.554 | 0.62", "14.0 | 19.4 | 91.3 | 1.7 | 0.0 | 2.594 | 0.62", "17.5 | 23.1 | 139.2 | 2.6 | 0.1 | 2.636 | 0.61", "21.0 | 26.4 | 194.7 | 3.7 | 0.2 | 2.681 | 0.61", "24.5 | 29.0 | 256.2 | 5.0 | 0.3 | 2.729 | 0.61", "28.0 | 30.8 | 321.3 | 6.4 | 0.2 | 2.781 | 0.61", "30.0 | 31.0 | 357.0 | 7.2 | -0.3 | 2.816 | 0.61", "31.5 | 30.9 | 381.2 | 7.7 | -0.8 | 2.843 | 0.61", "32.4 | 30.6 | 394.9 | 8.1 | -1.1 | 2.861 | 0.61", "33.2 | 29.9 | 406.5 | 8.4 | -1.7 | 2.881 | 0.61", "35.0 | 26.7 | 420.6 | 8.7 | -3.7 | 2.934 | 0.61"]}, "tests_of_stability_PBEsol": {"columns": ["strain_percent", "lowest_phonon", "stiffness_of_the_softest_long_wave_GPa"], "rows": ["17.5 | 0.88 THz at q = (0.5, -0.5, 0.5) | -1.7", "21.0 | 1.95i THz at q = (0.5, -0.5, 0.5) | -13.8", "24.5 | 3.43i THz at q = (0, 0, 1) | -22.6", "28.0 | 4.41i THz at q = (0, 0, 1) | -30.0"]}, "path_r2SCAN_strain_percent_and_stress_GPa": "0.0 0.0; 1.4 2.08; 3.5 5.18; 7.0 10.2; 10.5 14.8; 14.0 19.0; 17.5 22.7; 21.0 25.8; 24.5 28.2; 28.0 29.9; 31.5 30.8; 33.2 30.5; 35.0 29.7", "path_RPBE_strain_percent_and_stress_GPa": "0.0 0.0; 1.4 1.67; 3.5 4.18; 7.0 8.29; 10.5 12.2; 14.0 15.7; 17.5 18.7; 21.0 21.3; 24.5 23.4; 28.0 24.6; 29.4 24.8; 31.5 24.7; 35.0 22.1", "at_the_highest_stress_PBEsol": {"space_group": "C2/m (12)", "stresses_xx_yy_zz_yz_xz_xy_GPa_tension_positive": [-0.04, 0.01, 0.0, 0.0, 31.0, 0.0], "bonds_in_the_cell_with_their_lengths_unstrained_and_here_ang": ["2 Ni–Ni: 2.45 to 2.82", "1 Ni–Ni: 2.45 to 2.55", "1 Ni–Ni: 2.45 to 2.47", "2 Ni–Ni: 2.45 to 2.28"], "structure": {"cell_ang": [[2.217, -1.234, 1.221], [2.217, 1.234, 1.221], [0.736, 0.0, 2.442]], "atoms_ang": ["Ni 0.000 0.000 0.000"]}}, "run_times": ["PBEsol relaxation of the crystal, in VASP (1 atoms): 154 s on 16 vCPUs (AMD EPYC).", "PBEsol relaxations along the path, in VASP, 6 runs (1 atoms): 1,285 to 1,927 s each on 16 vCPUs (AMD EPYC).", "PBEsol phonons and stiffness of the unstrained crystal, in VASP (32 atoms): 4,421 s on 32 vCPUs (AMD EPYC).", "PBEsol phonons and stiffness of the strained crystal, in VASP, 4 runs (32 atoms): 16,580 to 26,620 s each on 32 vCPUs (AMD EPYC).", "r²SCAN relaxation of the crystal, in VASP (1 atoms): 160 s on 16 vCPUs (AMD EPYC).", "r²SCAN relaxations along the path, in VASP, 13 runs (1 atoms): 1,251 to 4,478 s each on 16 vCPUs (AMD EPYC, Intel Xeon).", "RPBE relaxation of the crystal, in VASP (1 atoms): 72 s on 16 vCPUs (AMD EPYC).", "RPBE relaxations along the path, in VASP, 7 runs (1 atoms): 737 to 2,076 s each on 16 vCPUs (AMD EPYC, Intel Xeon)."]}